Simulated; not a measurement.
{"formula": "SrMnSi", "space_group": "P4/nmm", "property": "magnetic ground state among collinear orders", "method": {"name": "r²SCAN", "program": "dft", "known_error": "On metals of V to Ni other than oxides and halides in our tests, it told rightly whether a magnet has a net moment or is an antiferromagnet in 82 of 96, made strong magnets' net moments 14% too large on average, and gave moments to 13 of 22 that have no magnetic order. Its competing phases and elements may have used any of our builds. Put on one zero, their energies agreed within 0.13 meV per atom in nine of ten, but about one magnetic run in fifty ended in another state."}, "notes": ["The moments are spins alone, and a site's is that within a sphere whose radius is about 0.4 of its atom's shortest bond.", "Plain r²SCAN's moments in the antiferromagnetic metals that we tested were about right where the measured ones are large, but 1 to 2 μB too high where those are about 2 μB or less. Plain r²SCAN also gives moments, small or large, to many metals that have no magnetic order.", "r²SCAN's large moments on Mn made several metals' volumes over 5% too large in our tests."], "caution": "Some of these results are doubtful; see the notes after them.", "values": {"magnetic_order": "antiferromagnetic", "kind_of_order_is_decided_in_this_method": true, "net_moment_μB_per_formula_unit": 0.0, "site_moments_μB": {"Mn": [3.89, -3.89]}, "list_of_orders": [{"order": "the ground state's order (spins opposed in all of the Mn–Mn pairs at 3.07 Å, none at 4.35 Å and all at 7.44 Å)", "energy_meV_per_magnetic_atom": -287}, {"order": "spins opposed in all of the Mn–Mn pairs at 3.07 Å, none at 4.35 Å and none at 7.44 Å", "energy_meV_per_magnetic_atom": -285}, {"order": "spins opposed in half of the Mn–Mn pairs at 3.07 Å, all at 4.35 Å and all at 7.44 Å", "energy_meV_per_magnetic_atom": -185}, {"order": "spins opposed in half of the Mn–Mn pairs at 3.07 Å, half at 4.35 Å and all at 7.44 Å", "energy_meV_per_magnetic_atom": -155}, {"order": "parallel spins", "energy_meV_per_magnetic_atom": 0}]}, "structure": {"origin_choice": 2, "cell": {"a": 4.348, "c": 7.443}, "sites": [["Sr", "2c", 0.25, 0.25, 0.3288], ["Mn", "2a", 0.75, 0.25, 0], ["Si", "2c", 0.25, 0.25, 0.8069]], "relaxed_in": "r²SCAN", "starting_structure": "a guess, made by putting other elements into a known structure and scaling its cell"}, "ground_state": {"method": "r²SCAN", "program": "dft", "energy_above_hull_meV_per_atom": 0}, "notes_on_the_results": {"notes": ["By their coarse meshes of k-points, the list's energies can be several meV off.", "Spins are opposed in all of the Mn–Mn pairs at 3.07 Å and in none at 4.35 Å.", "This is the lowest state found from 23 collinear starts. The list's distances and energies, per Mn, are from rougher runs with fewer k-points, on one structure close to the final one. With the two compared states relaxed and with the full k-points, this state lies 278 meV per Mn below parallel spins. The list leaves out further states, from −3.0 up."]}}